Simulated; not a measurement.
{"subject": "Diffusion of S along the Σ7 (321)[-111] symmetric tilt boundary of Cu (fcc)", "series": ["Solutes and the host's own atoms diffusing along the Σ7 (321)[-111] symmetric tilt boundary of Cu (fcc), in which the moving element changes", "Diffusion of S along grain boundaries of Cu (fcc), in which the boundary changes", "Diffusion of S along the Σ7 (321)[-111] symmetric tilt boundary of metals, in which the host changes"], "method": "Plane-wave PAW r²SCAN, at a cutoff of 450 eV, with no spin–orbit coupling, zero-point energy, tunnelling or entropy. The periodic cell has 200 sites and one defect, 9.1 Å from its images. Its size is fixed, as are the atoms at its second boundary, 12.2 Å away. The perfect crystal's cell has 108 sites, and meshes that are about as dense. A learned potential proposed the defect's forms and the hops between them, some of several atoms at once, within about 4.5 Å of the boundary. An optimiser of ours then relaxed on r²SCAN's forces the forms that might be lowest, and the forms and saddles of the lowest routes, aiming at 0.03 eV/Å, on 4 k-points and with a Gaussian smearing of 0.25 eV. Those runs had no spin. It passed by those of the host's hops that the potential, corrected by the case's DFT results, put about 0.3 eV or more under their route's top. Hops in which atoms pass from site to site in a ring round the cell were left out. Each relaxed hop was traced from end to end, in steps that move no atom by more than about 1 Å, so a short one may have no points but its ends and its top. No frequencies were calculated. Each energy is a single point on 26 k-points, with a search for lower electronic states, extrapolated from a smearing of 0.15 eV. There the program solves a few k-points and interpolates to the rest, and the search's trials take a coarser mesh. The other methods are such single points on r²SCAN's deciding structures, on 26 k-points, scaled to their own volume of Cu: PBEsol (360 eV, lengths × 0.9964) and RPBE (360 eV, lengths × 1.0269). Lengths, charges and moments are r²SCAN's. A route is a chain of hops that carries S on without end, at least partly along the named direction, and its migration barrier is its highest point over that defect's lowest form. A guest and its vacancy or extra atom travel together, within about half the cell's width, so routes on which they part are left out. Each activation energy counts from the lowest state in its own cell, so where the boundary binds the mover it can have a higher one than the crystal and still carry more. An activation energy adds the cost of forming that defect from the lowest state of S in the same cell, with the host's atoms taken from or given to the perfect crystal.", "known_errors": "In random cases without a gap, a second search, twice as hard and on another potential, changed the easiest direction's value by 0.03 eV on average (2% of the mean value), and by over 0.1 eV in 4 of 32, and the other direction's by 0.02 eV on average (1% of the mean value), and by over 0.1 eV in 3 of 32. In tests, mostly of metals' grain boundaries, a new search in a cell of about twice the area changed the easiest direction's value by 0.15 eV on average (8% of the mean value), and by over 0.1 eV in 7 of 12, and the other direction's by 0.13 eV on average (6% of the mean value), and by over 0.1 eV in 3 of 11. One ordered boundary or interface at 0 K isn't a real one, which is more disordered and has many routes.", "lab_check": "This sort missed its lab check, of activation energies in metals. Differences between guests in one metal were off by 0.41 eV, or 148% of their measured size. Differences between metals' self-diffusion were off by 0.50 eV, or 54% of their measured size. Most guests' measurements are of the triple product, which includes segregation, and were compared with the route's top over the guest in the perfect crystal. The median of three of our higher-energy boundaries stood for a polycrystal. Each was taken in its easiest direction, though a real polycrystal needs the harder ones too.", "clean_boundary": {"method": "r²SCAN", "crystal": "fcc", "sigma": 7, "disorientation_deg": 38.21, "energy_J_m2": 0.951, "excess_volume_A": 0.25, "work_of_separation_J_m2": 2.79, "roomiest_hole_radius_A": 1.97, "roomiest_hole_radius_in_the_bulk_A": 1.79, "repeat_in_coincidence_cells": 1, "found_by": "A search of 1,609 trials on interatomic potentials, ranked by the learned PET-MAD, varied the grains' slide, the boundary's number of atoms and its repeat, at the crystal's composition. r²SCAN relaxed the lowest candidates, and this is the lowest of those that ended soundly, or the simplest that ties with it."}, "doubts": ["Some of these results are doubtful; see the notes after them."], "in_the_perfect_crystal": [{"defect": "S on a site", "searched": {"PET-MAD": {"starts": 5, "forms": 1}, "r²SCAN": {"forms": 1}}, "forms": [{"form": "A", "S": {"neighbours_A": {"Cu": [2.55, 2.55, 2.55, 2.56, 2.56, 2.56, 2.56, 2.56, 2.57, 2.57, 2.57, 2.57]}, "next_atom_beyond_those_A": 3.59, "Voronoi_volume_A3": 11.9, "from_the_nearest_Cu_site_A": 0.01, "Bader_charge_e": -0.75}, "over_the_lowest_form_eV": {"r²SCAN": 0.0}}], "lowest_form_over_the_lowest_state_of_S_here_eV": {"r²SCAN": 0.0, "PBEsol": 0.0, "RPBE": 0.0}}, {"defect": "S in place of Cu, with one Cu vacancy", "searched": {"PET-MAD": {"starts": 20, "forms": 5, "paths": 9}, "r²SCAN": {"forms": 1, "paths": 2}}, "forms": [{"form": "A", "S": {"neighbours_A": {"Cu": [2.4, 2.4, 2.41, 2.41, 2.55, 2.58, 2.7, 2.71, 2.72, 2.72, 2.81]}, "next_atom_beyond_those_A": 3.39, "Voronoi_volume_A3": 13.1, "from_the_nearest_Cu_site_A": 0.29, "Bader_charge_e": -0.74}, "emptiest_Cu_site_before_it_was_emptied": {"neighbours_A": {"Cu": [2.53, 2.53, 2.53, 2.53, 2.53, 2.53, 2.53, 2.53, 2.53, 2.53, 2.53, 2.53]}, "next_atom_beyond_those_A": 3.58, "Voronoi_volume_A3": 11.4}, "nearest_atom_to_that_site_now_A": 2.24, "S_to_that_A": 2.24, "over_the_lowest_form_eV": {"r²SCAN": 0.0}}], "lowest_form_over_the_lowest_state_of_S_here_eV": {"r²SCAN": 0.73, "PBEsol": 0.87, "RPBE": 0.64}, "main_hops": [{"hop": 1, "between_forms": ["A", "A"], "atoms_that_move_A": [["S", 1.96]], "S_at_the_top": {"neighbours_A": {"Cu": [2.25, 2.26, 2.29, 2.29]}, "next_atom_beyond_those_A": 2.73, "Voronoi_volume_A3": 14.4, "Bader_charge_e": -0.71}, "top_over_its_two_ends_eV": {"r²SCAN": [0.2, 0.2]}, "top_over_the_lowest_form_eV": {"r²SCAN": 0.2}}, {"hop": 2, "between_forms": ["A", "A"], "atoms_that_move_A": [["Cu", 2.5]], "Cu_at_the_top": {"neighbours_A": {"S": [2.25], "Cu": [2.34, 2.36, 2.36, 2.75, 2.75, 2.75, 2.76]}, "next_atom_beyond_those_A": 3.29, "Voronoi_volume_A3": 14.5, "Bader_charge_e": 0.2}, "top_over_its_two_ends_eV": {"r²SCAN": [0.74, 0.74]}, "top_over_the_lowest_form_eV": {"r²SCAN": 0.74}}], "lowest_route_in_any_direction": {"hops_in_a_repeat": 4, "repeat_A": 2.53, "highest_hop": 2, "migration_barrier_eV": {"r²SCAN": 0.74, "PBEsol": 0.74, "RPBE": 0.64}}}, {"defect": "S as an interstitial, or on a site beside an interstitial Cu atom", "not_calculated": "The learned potential put this defect's forms, and any routes that it found, over 1 eV above another's."}], "at_the_boundary": [{"defect": "S on a site", "searched": {"PET-MAD": {"starts": 35, "forms": 19}, "r²SCAN": {"forms": 1}}, "forms": [{"form": "A", "S": {"height_A": 0.44, "neighbours_A": {"Cu": [2.29, 2.31, 2.32, 2.34, 2.36, 2.39, 2.43]}, "next_atom_beyond_those_A": 2.71, "Voronoi_volume_A3": 11.4, "from_the_nearest_Cu_site_A": 0.26, "Bader_charge_e": -0.81}, "over_the_lowest_form_eV": {"r²SCAN": 0.0}}], "lowest_form_over_the_lowest_state_of_S_here_eV": {"r²SCAN": 0.0, "PBEsol": 0.0, "RPBE": 0.0}}, {"defect": "S in place of Cu, with one Cu vacancy", "searched": {"PET-MAD": {"starts": 292, "forms": 270, "paths": 370}, "r²SCAN": {"forms": 10, "paths": 7, "further_tops_looked_at": 20}}, "forms": [{"form": "A", "S": {"height_A": 0.74, "neighbours_A": {"Cu": [2.29, 2.33, 2.34, 2.36, 2.44, 2.46, 2.5, 2.58]}, "next_atom_beyond_those_A": 2.97, "Voronoi_volume_A3": 11.8, "from_the_nearest_Cu_site_A": 0.09, "Bader_charge_e": -0.8}, "emptiest_Cu_site_before_it_was_emptied": {"height_A": 0.41, "neighbours_A": {"Cu": [2.31, 2.35, 2.36, 2.4, 2.44, 2.45, 2.46, 2.48, 2.61, 2.81]}, "next_atom_beyond_those_A": 3.28, "Voronoi_volume_A3": 11.3}, "nearest_atom_to_that_site_now_A": 2.0, "S_to_that_A": 2.62, "over_the_lowest_form_eV": {"r²SCAN": 0.0}}, {"form": "B", "S": {"height_A": 0.46, "neighbours_A": {"Cu": [2.28, 2.3, 2.33, 2.34, 2.34, 2.36, 2.46, 2.66]}, "next_atom_beyond_those_A": 2.93, "Voronoi_volume_A3": 11.3, "from_the_nearest_Cu_site_A": 0.16, "Bader_charge_e": -0.81}, "emptiest_Cu_site_before_it_was_emptied": {"height_A": 0.41, "neighbours_A": {"Cu": [2.31, 2.35, 2.36, 2.4, 2.44, 2.45, 2.46, 2.48, 2.61, 2.81]}, "next_atom_beyond_those_A": 3.28, "Voronoi_volume_A3": 11.3}, "nearest_atom_to_that_site_now_A": 1.99, "S_to_that_A": 5.53, "over_the_lowest_form_eV": {"r²SCAN": 0.02}}, {"form": "C", "S": {"height_A": 0.43, "neighbours_A": {"Cu": [2.29, 2.3, 2.3, 2.32, 2.35, 2.39, 2.51, 2.73, 2.85]}, "next_atom_beyond_those_A": 3.04, "Voronoi_volume_A3": 11.4, "from_the_nearest_Cu_site_A": 0.27, "Bader_charge_e": -0.8}, "emptiest_Cu_site_before_it_was_emptied": {"height_A": 0.41, "neighbours_A": {"Cu": [2.31, 2.35, 2.36, 2.4, 2.44, 2.45, 2.46, 2.48, 2.61, 2.81]}, "next_atom_beyond_those_A": 3.28, "Voronoi_volume_A3": 11.3}, "nearest_atom_to_that_site_now_A": 2.0, "S_to_that_A": 4.47, "over_the_lowest_form_eV": {"r²SCAN": 0.06}}, {"form": "D", "S": {"height_A": 0.92, "neighbours_A": {"Cu": [2.3, 2.33, 2.34, 2.36, 2.39, 2.44, 2.64, 2.87]}, "next_atom_beyond_those_A": 2.95, "Voronoi_volume_A3": 12.5, "from_the_nearest_Cu_site_A": 0.58, "Bader_charge_e": -0.73}, "emptiest_Cu_site_before_it_was_emptied": {"height_A": 0.41, "neighbours_A": {"Cu": [2.31, 2.35, 2.36, 2.4, 2.44, 2.45, 2.46, 2.48, 2.61, 2.81]}, "next_atom_beyond_those_A": 3.28, "Voronoi_volume_A3": 11.3}, "nearest_atom_to_that_site_now_A": 1.94, "S_to_that_A": 3.91, "over_the_lowest_form_eV": {"r²SCAN": 0.44}}], "lowest_form_over_the_lowest_state_of_S_here_eV": {"r²SCAN": 0.29, "PBEsol": 0.33, "RPBE": 0.25}, "main_hops": [{"hop": 1, "between_forms": ["D", "one that isn't listed"], "atoms_that_move_A": [["Cu", 2.27], ["Cu", 2.04]], "Cu_at_the_top": {"height_A": 1.86, "neighbours_A": {"Cu": [2.37, 2.39, 2.45, 2.5, 2.54, 2.7, 2.83, 2.9], "S": [2.5]}, "next_atom_beyond_those_A": 2.99, "Voronoi_volume_A3": 13.5, "Bader_charge_e": 0.14}, "top_over_the_lowest_form_eV": {"r²SCAN": 0.85}}, {"hop": 2, "between_forms": ["D", "B"], "atoms_that_move_A": [["S", 3.79], ["Cu", 1.74]], "S_at_the_top": {"height_A": 0.46, "neighbours_A": {"Cu": [2.13, 2.18, 2.21, 2.35, 2.44, 2.45, 2.66]}, "next_atom_beyond_those_A": 2.78, "Voronoi_volume_A3": 11.9, "Bader_charge_e": -0.8}, "top_over_its_two_ends_eV": {"r²SCAN": [0.5, 0.93]}, "top_over_the_lowest_form_eV": {"r²SCAN": 0.94}}], "lowest_route_along_[-111]": {"hops_in_a_repeat": 11, "repeat_A": {"[-111]": 4.13, "[1-45]": 3.86}, "highest_hop": 2, "migration_barrier_eV": {"r²SCAN": 0.94, "PBEsol": 1.04, "RPBE": 0.79}}, "lowest_route_along_[1-45]": {"hops_in_a_repeat": 11, "repeat_A": {"[-111]": 4.13, "[1-45]": 3.86}, "highest_hop": 2, "migration_barrier_eV": {"r²SCAN": 0.94, "PBEsol": 1.04, "RPBE": 0.79}}}, {"defect": "S as an interstitial, or on a site beside an interstitial Cu atom", "searched": {"PET-MAD": {"starts": 250, "forms": 57, "paths": 686}, "r²SCAN": {"forms": 11, "paths": 8, "further_tops_looked_at": 2}}, "forms": [{"form": "A", "S": {"height_A": 0.45, "neighbours_A": {"Cu": [2.28, 2.3, 2.31, 2.34, 2.38, 2.39, 2.46]}, "next_atom_beyond_those_A": 2.78, "Voronoi_volume_A3": 11.5, "from_the_nearest_Cu_site_A": 0.31, "Bader_charge_e": -0.81}, "Cu_atom_farthest_off_a_site": {"height_A": 0.66, "neighbours_A": {"Cu": [2.2, 2.29, 2.32, 2.4, 2.42, 2.45, 2.46, 2.48, 2.51, 2.72]}, "next_atom_beyond_those_A": 3.16, "Voronoi_volume_A3": 10.7, "from_the_nearest_Cu_site_A": 1.52}, "S_to_that_A": 4.63, "host_atoms_well_off_their_sites": 1, "over_the_lowest_form_eV": {"r²SCAN": 0.0}}, {"form": "B", "S": {"height_A": 0.46, "neighbours_A": {"Cu": [2.31, 2.31, 2.32, 2.35, 2.35, 2.4, 2.46, 2.68]}, "next_atom_beyond_those_A": 2.97, "Voronoi_volume_A3": 11.5, "from_the_nearest_Cu_site_A": 0.27, "Bader_charge_e": -0.81}, "Cu_atom_farthest_off_a_site": {"height_A": 0.65, "neighbours_A": {"Cu": [2.2, 2.29, 2.3, 2.4, 2.43, 2.46, 2.49, 2.52, 2.57, 2.69]}, "next_atom_beyond_those_A": 3.1, "Voronoi_volume_A3": 10.8, "from_the_nearest_Cu_site_A": 1.51}, "S_to_that_A": 4.0, "host_atoms_well_off_their_sites": 1, "over_the_lowest_form_eV": {"r²SCAN": 0.0}}, {"form": "C", "S": {"height_A": 1.83, "neighbours_A": {"Cu": [2.24, 2.32, 2.37, 2.41, 2.44, 2.45, 2.47, 2.51, 2.69]}, "next_atom_beyond_those_A": 2.99, "Voronoi_volume_A3": 11.6, "from_the_nearest_Cu_site_A": 0.2, "Bader_charge_e": -0.78}, "Cu_atom_farthest_off_a_site": {"height_A": 0.66, "neighbours_A": {"Cu": [2.21, 2.28, 2.3, 2.41, 2.44, 2.44, 2.45, 2.48, 2.56, 2.69]}, "next_atom_beyond_those_A": 3.08, "Voronoi_volume_A3": 10.7, "from_the_nearest_Cu_site_A": 1.51}, "S_to_that_A": 4.14, "host_atoms_well_off_their_sites": 1, "over_the_lowest_form_eV": {"r²SCAN": 0.45}}, {"form": "D", "S": {"height_A": 1.49, "neighbours_A": {"Cu": [2.17, 2.22, 2.26, 2.27, 2.34, 2.38, 2.54, 2.56]}, "next_atom_beyond_those_A": 2.95, "Voronoi_volume_A3": 11.1, "from_the_nearest_Cu_site_A": 0.72, "Bader_charge_e": -0.78}, "Cu_atom_farthest_off_a_site": {"height_A": 0.09, "neighbours_A": {"S": [2.17], "Cu": [2.32, 2.35, 2.39, 2.4, 2.43, 2.44, 2.47, 2.49]}, "next_atom_beyond_those_A": 3.19, "Voronoi_volume_A3": 10.9, "from_the_nearest_Cu_site_A": 1.46}, "S_to_that_A": 2.17, "host_atoms_well_off_their_sites": 1, "over_the_lowest_form_eV": {"r²SCAN": 0.6}}], "lowest_form_over_the_lowest_state_of_S_here_eV": {"r²SCAN": 0.46, "PBEsol": 0.49, "RPBE": 0.41}, "main_hops": [{"hop": 1, "between_forms": ["C", "one that isn't listed"], "atoms_that_move_A": [["S", 2.64], ["Cu", 2.36], ["Cu", 1.92]], "S_at_the_top": {"height_A": 0.77, "neighbours_A": {"Cu": [2.18, 2.21, 2.23, 2.23, 2.32, 2.46, 2.58, 2.72]}, "next_atom_beyond_those_A": 2.76, "Voronoi_volume_A3": 10.8, "Bader_charge_e": -0.8}, "top_over_the_lowest_form_eV": {"r²SCAN": 0.86}}, {"hop": 2, "between_forms": ["one that isn't listed", "D"], "atoms_that_move_A": [["S", 2.32], ["Cu", 1.5]], "S_at_the_top": {"height_A": 1.37, "neighbours_A": {"Cu": [2.15, 2.18, 2.26, 2.31, 2.46, 2.65]}, "next_atom_beyond_those_A": 2.78, "Voronoi_volume_A3": 11.9, "Bader_charge_e": -0.74}, "top_over_the_lowest_form_eV": {"r²SCAN": 0.87}}, {"hop": 3, "between_forms": ["D", "C"], "atoms_that_move_A": [["S", 2.18], ["Cu", 2.17], ["Cu", 1.85], ["Cu", 1.16]], "S_at_the_top": {"height_A": 1.66, "neighbours_A": {"Cu": [2.17, 2.2, 2.23, 2.34, 2.36, 2.37, 2.4, 2.54]}, "next_atom_beyond_those_A": 3.16, "Voronoi_volume_A3": 10.6, "Bader_charge_e": -0.81}, "top_over_its_two_ends_eV": {"r²SCAN": [0.35, 0.5]}, "top_over_the_lowest_form_eV": {"r²SCAN": 0.95}}], "lowest_route_along_[-111]": {"hops_in_a_repeat": 3, "repeat_A": {"[-111]": 4.13, "[1-45]": 3.86}, "highest_hop": 3, "migration_barrier_eV": {"r²SCAN": 0.95, "PBEsol": 0.94, "RPBE": 0.79}}, "lowest_route_along_[1-45]": {"hops_in_a_repeat": 3, "repeat_A": {"[-111]": 4.13, "[1-45]": 3.86}, "highest_hop": 3, "migration_barrier_eV": {"r²SCAN": 0.95, "PBEsol": 0.94, "RPBE": 0.79}}}], "result": {"in the perfect crystal": {"carried_in_r²SCAN_by": "S in place of Cu, with one Cu vacancy", "activation_energy_eV": {"r²SCAN": 1.47, "PBEsol": 1.61, "RPBE": 1.28}}, "along [-111]": {"carried_in_r²SCAN_by": "S in place of Cu, with one Cu vacancy", "activation_energy_eV": {"r²SCAN": 1.24, "PBEsol": 1.37, "RPBE": 1.04}}, "along [1-45]": {"carried_in_r²SCAN_by": "S in place of Cu, with one Cu vacancy", "activation_energy_eV": {"r²SCAN": 1.24, "PBEsol": 1.37, "RPBE": 1.04}}, "segregation_energy_eV_negative_if_bound": {"r²SCAN": -1.09, "PBEsol": -1.02, "RPBE": -0.91}, "easiest_top_over_the_lowest_state_in_the_perfect_crystal_eV": {"r²SCAN": 0.14, "PBEsol": 0.34, "RPBE": 0.13}, "easiest_direction_less_the_perfect_crystal_eV": {"r²SCAN": -0.24, "PBEsol": -0.24, "RPBE": -0.24}, "agreement": "The methods agree on the sign. In r²SCAN, PBEsol and RPBE the activation energy is lower along the boundary. They span 0.00 eV, or 0% of the largest.", "with_the_segregation_energy_counted": {"about": "That difference plus the segregation energy is the change in the activation energy of the flux of S, while it's dilute and in equilibrium with the perfect crystal. A strongly bound one soon fills its sites, and then gains less.", "easiest_direction_less_the_perfect_crystal_eV": {"r²SCAN": -1.33, "PBEsol": -1.27, "RPBE": -1.15}, "agreement": "The methods agree on the sign. In r²SCAN, PBEsol and RPBE that flux has a lower activation energy along the boundary. They span 0.18 eV, or 14% of the largest."}, "log10_rates": {"about": "The common logarithm of (kT/h) exp(−E/kT), per second, with that activation energy as E. The prefactor is assumed, and entropies and correlation are left out, so it may be off by a few powers of ten.", "at_100_C": {"easiest direction": {"r²SCAN": -3.9, "PBEsol": -5.6, "RPBE": -1.2, "spread": 4.4}, "perfect crystal": {"r²SCAN": -7.0, "PBEsol": -8.9, "RPBE": -4.4, "spread": 4.5}}, "at_400_C": {"easiest direction": {"r²SCAN": 3.9, "PBEsol": 2.9, "RPBE": 5.4, "spread": 2.5}, "perfect crystal": {"r²SCAN": 2.1, "PBEsol": 1.1, "RPBE": 3.6, "spread": 2.5}}}}, "structures": {"of": "S in place of Cu, with one Cu vacancy, at the boundary, relaxed in r²SCAN", "cell_A": [[8.2576, -3.8621, 0.0], [8.2576, 7.7243, 0.0], [0.0, 0.0, 24.3917]], "boundary_at_z_A": 12.2, "symbols": "Cu Cu Cu Cu Cu Cu Cu Cu Cu Cu Cu Cu Cu Cu Cu Cu Cu Cu Cu Cu Cu Cu Cu Cu Cu Cu Cu Cu Cu Cu Cu Cu Cu Cu Cu Cu Cu Cu Cu Cu Cu Cu Cu Cu Cu Cu Cu Cu Cu Cu Cu Cu Cu Cu Cu Cu Cu Cu Cu Cu Cu Cu Cu Cu Cu Cu Cu Cu Cu Cu Cu Cu Cu Cu Cu Cu Cu Cu Cu Cu Cu Cu Cu Cu Cu Cu Cu Cu Cu Cu Cu Cu Cu Cu Cu Cu Cu Cu Cu Cu Cu Cu Cu Cu Cu Cu Cu Cu Cu Cu Cu Cu Cu Cu Cu Cu Cu Cu Cu Cu Cu Cu Cu Cu Cu Cu Cu Cu Cu Cu Cu Cu Cu Cu Cu Cu Cu Cu Cu Cu Cu Cu Cu Cu Cu Cu Cu Cu Cu Cu Cu Cu Cu Cu Cu Cu Cu Cu Cu Cu Cu Cu Cu Cu Cu Cu Cu Cu Cu Cu Cu Cu Cu Cu Cu Cu Cu Cu Cu Cu Cu Cu Cu Cu Cu Cu Cu Cu Cu Cu Cu Cu Cu Cu Cu Cu Cu Cu S", "lowest_form_A": [[3.16, 2.96, 0.66], [1.23, 4.42, 1.05], [1.23, 1.7, 1.67], [-0.83, 3.09, 1.84], [2.9, 2.94, 22.71], [2.79, 5.34, 23.58], [-1.18, 4.05, 23.87], [0.8, 2.63, 23.99], [9.36, 2.96, 0.66], [7.43, 4.42, 1.05], [7.43, 1.7, 1.67], [5.36, 3.09, 1.84], [9.1, 2.94, 22.71], [8.98, 5.34, 23.58], [5.01, 4.05, 23.87], [6.99, 2.63, 23.99], [7.29, 6.82, 0.66], [5.36, 8.28, 1.05], [5.36, 5.57, 1.67], [3.3, 6.95, 1.84], [7.03, 6.8, 22.71], [6.92, 9.2, 23.58], [2.94, 7.92, 23.87], [4.93, 6.49, 23.99], [13.49, 6.82, 0.66], [11.56, 8.28, 1.05], [11.56, 5.57, 1.67], [9.49, 6.95, 1.84], [13.23, 6.8, 22.71], [13.11, 9.2, 23.58], [9.14, 7.92, 23.87], [11.12, 6.49, 23.99], [3.3, 4.54, 2.5], [1.25, 5.94, 3.02], [1.22, 3.45, 3.42], [-0.83, 4.78, 3.96], [-0.83, 2.34, 4.39], [3.28, 3.72, 4.89], [1.23, 5.09, 5.4], [1.22, 2.61, 5.83], [-0.83, 3.98, 6.36], [3.28, 5.36, 6.81], [1.21, 6.74, 7.32], [1.23, 4.26, 7.81], [1.21, 1.78, 8.21], [-0.83, 3.16, 8.78], [3.25, 4.57, 9.26], [1.24, 5.91, 9.78], [1.21, 3.42, 10.24], [-0.78, 2.27, 11.23], [3.16, 3.75, 11.7], [-0.84, 4.8, 10.66], [0.9, 3.47, 12.91], [0.98, 5.97, 13.57], [2.95, 4.64, 14.08], [-1.24, 3.17, 14.63], [0.79, 1.82, 15.15], [0.89, 4.28, 15.54], [2.89, 2.94, 16.16], [2.9, 5.4, 16.58], [-1.21, 4.01, 17.04], [0.82, 2.64, 17.54], [0.84, 5.12, 17.97], [2.89, 3.75, 18.51], [-1.23, 2.36, 18.98], [0.83, 0.97, 19.44], [0.83, 3.47, 19.93], [0.84, 5.96, 20.36], [2.89, 4.59, 20.91], [-1.21, 3.16, 21.43], [0.82, 1.77, 21.79], [0.84, 4.36, 22.32], [9.49, 4.54, 2.51], [7.45, 5.94, 3.01], [7.41, 3.44, 3.43], [5.36, 4.78, 3.95], [5.37, 2.33, 4.39], [9.48, 3.71, 4.91], [7.42, 5.09, 5.37], [7.42, 2.6, 5.85], [5.35, 3.98, 6.31], [9.47, 5.36, 6.82], [7.41, 6.76, 7.26], [7.4, 4.26, 7.75], [7.42, 1.76, 8.27], [5.34, 3.16, 8.71], [9.43, 4.54, 9.24], [7.41, 5.97, 9.6], [7.39, 3.39, 10.13], [5.29, 4.84, 10.52], [5.34, 2.48, 11.23], [9.39, 3.7, 11.64], [7.41, 5.1, 11.79], [5.1, 4.72, 12.86], [7.04, 3.22, 13.16], [7.02, 6.0, 13.87], [9.06, 4.59, 14.01], [4.95, 3.18, 14.72], [7.02, 1.8, 15.2], [7.03, 4.27, 15.59], [9.09, 2.92, 16.03], [9.06, 5.39, 16.55], [4.96, 4.01, 17.09], [7.03, 2.64, 17.53], [7.02, 5.12, 18.0], [9.08, 3.75, 18.47], [4.96, 2.36, 18.99], [7.03, 0.97, 19.44], [7.02, 3.47, 19.93], [7.03, 5.97, 20.37], [9.08, 4.58, 20.89], [4.98, 3.16, 21.44], [7.01, 1.77, 21.79], [7.03, 4.36, 22.31], [7.43, 8.41, 2.51], [5.38, 9.81, 3.02], [5.34, 7.31, 3.42], [3.29, 8.64, 3.96], [3.3, 6.19, 4.38], [7.41, 7.59, 4.9], [5.35, 8.96, 5.38], [5.35, 6.47, 5.82], [3.28, 7.83, 6.34], [7.41, 9.24, 6.82], [5.35, 10.63, 7.29], [5.33, 8.12, 7.77], [5.34, 5.64, 8.18], [3.26, 6.98, 8.74], [7.38, 8.41, 9.22], [5.35, 9.83, 9.62], [5.3, 7.24, 10.15], [3.24, 8.64, 10.52], [3.28, 6.24, 11.48], [7.33, 7.52, 11.68], [5.33, 8.97, 11.8], [2.99, 8.61, 12.85], [4.95, 7.13, 13.21], [4.9, 9.86, 13.88], [6.98, 8.47, 14.04], [2.89, 7.02, 14.66], [4.95, 5.65, 15.21], [4.95, 8.13, 15.61], [7.02, 6.81, 16.14], [7.0, 9.27, 16.54], [2.88, 7.86, 17.07], [4.96, 6.5, 17.57], [4.96, 8.98, 18.0], [7.02, 7.63, 18.49], [2.9, 6.22, 18.99], [4.96, 4.83, 19.46], [4.96, 7.34, 19.95], [4.96, 9.82, 20.38], [7.02, 8.45, 20.9], [2.92, 7.02, 21.44], [4.95, 5.63, 21.79], [4.96, 8.22, 22.32], [13.62, 8.4, 2.51], [11.58, 9.8, 3.01], [11.54, 7.31, 3.42], [9.49, 8.65, 3.96], [9.49, 6.19, 4.39], [13.61, 7.58, 4.91], [11.55, 8.95, 5.38], [11.54, 6.47, 5.83], [9.48, 7.84, 6.33], [13.61, 9.23, 6.83], [11.54, 10.63, 7.26], [11.54, 8.12, 7.78], [11.53, 5.63, 8.2], [9.48, 7.0, 8.73], [13.59, 8.44, 9.29], [11.54, 9.84, 9.6], [11.54, 7.24, 10.17], [9.46, 8.65, 10.51], [9.54, 6.26, 11.37], [13.55, 7.56, 11.7], [11.55, 9.01, 11.8], [9.17, 8.7, 12.84], [11.12, 7.17, 13.19], [11.09, 9.95, 13.85], [13.13, 8.5, 14.06], [9.07, 7.05, 14.65], [11.1, 5.64, 15.19], [11.14, 8.15, 15.58], [13.21, 6.81, 16.14], [13.21, 9.25, 16.58], [9.09, 7.88, 17.05], [11.14, 6.5, 17.55], [11.15, 8.98, 18.0], [13.22, 7.61, 18.5], [9.09, 6.22, 18.97], [11.15, 4.83, 19.45], [11.15, 7.33, 19.94], [11.16, 9.82, 20.38], [13.21, 8.45, 20.9], [9.11, 7.02, 21.44], [11.14, 5.63, 21.79], [11.16, 8.22, 22.32], [-1.07, 4.76, 12.94]], "top_of_the_easiest_route_A": [[3.16, 2.96, 0.66], [1.23, 4.42, 1.05], [1.23, 1.7, 1.67], [-0.83, 3.09, 1.84], [2.9, 2.94, 22.71], [2.79, 5.34, 23.58], [-1.18, 4.05, 23.87], [0.8, 2.63, 23.99], [9.36, 2.96, 0.66], [7.43, 4.42, 1.05], [7.43, 1.7, 1.67], [5.36, 3.09, 1.84], [9.1, 2.94, 22.71], [8.98, 5.34, 23.58], [5.01, 4.05, 23.87], [6.99, 2.63, 23.99], [7.29, 6.82, 0.66], [5.36, 8.28, 1.05], [5.36, 5.57, 1.67], [3.3, 6.95, 1.84], [7.03, 6.8, 22.71], [6.92, 9.2, 23.58], [2.94, 7.92, 23.87], [4.93, 6.49, 23.99], [13.49, 6.82, 0.66], [11.56, 8.28, 1.05], [11.56, 5.57, 1.67], [9.49, 6.95, 1.84], [13.23, 6.8, 22.71], [13.11, 9.2, 23.58], [9.14, 7.92, 23.87], [11.12, 6.49, 23.99], [3.31, 4.54, 2.5], [1.27, 5.94, 3.01], [1.24, 3.44, 3.42], [-0.8, 4.77, 3.94], [-0.79, 2.32, 4.36], [3.33, 3.7, 4.89], [1.28, 5.08, 5.36], [1.27, 2.58, 5.81], [-0.79, 3.96, 6.29], [3.36, 5.35, 6.8], [1.3, 6.73, 7.3], [1.3, 4.25, 7.71], [1.29, 1.72, 8.17], [-0.76, 3.13, 8.62], [3.38, 4.53, 9.2], [1.33, 5.88, 9.69], [1.4, 3.37, 10.02], [-0.74, 4.81, 10.5], [3.36, 3.64, 11.63], [1.26, 4.78, 11.97], [-1.09, 4.82, 12.86], [0.77, 6.08, 13.84], [2.83, 4.71, 14.0], [-1.32, 3.19, 14.69], [0.77, 1.85, 15.25], [0.78, 4.31, 15.54], [2.83, 3.0, 16.12], [2.82, 5.44, 16.54], [-1.28, 4.04, 17.06], [0.78, 2.68, 17.57], [0.78, 5.15, 17.99], [2.85, 3.78, 18.5], [-1.27, 2.39, 19.02], [0.79, 0.99, 19.45], [0.8, 3.5, 19.95], [0.8, 5.97, 20.38], [2.87, 4.6, 20.91], [-1.23, 3.18, 21.44], [0.81, 1.78, 21.79], [0.82, 4.37, 22.33], [9.51, 4.54, 2.51], [7.47, 5.93, 3.0], [7.44, 3.44, 3.41], [5.39, 4.76, 3.95], [5.4, 2.31, 4.38], [9.53, 3.7, 4.9], [7.47, 5.07, 5.36], [7.47, 2.59, 5.81], [5.41, 3.94, 6.32], [9.55, 5.33, 6.81], [7.49, 6.72, 7.24], [7.5, 4.24, 7.74], [7.5, 1.76, 8.17], [5.44, 3.1, 8.7], [9.54, 4.5, 9.27], [7.49, 5.94, 9.6], [7.47, 3.38, 10.1], [5.41, 4.76, 10.52], [5.53, 2.33, 11.3], [9.36, 3.51, 11.71], [7.48, 5.11, 11.82], [5.04, 4.92, 12.85], [6.9, 3.33, 13.23], [6.93, 6.06, 13.86], [8.95, 4.66, 14.07], [4.85, 3.26, 14.65], [6.92, 1.8, 15.18], [6.94, 4.29, 15.61], [9.02, 2.98, 16.13], [9.0, 5.41, 16.59], [4.9, 4.05, 17.06], [6.97, 2.66, 17.55], [6.96, 5.13, 18.03], [9.03, 3.77, 18.51], [4.92, 2.38, 18.97], [6.99, 0.99, 19.44], [6.98, 3.48, 19.95], [6.99, 5.97, 20.39], [9.05, 4.6, 20.91], [4.96, 3.17, 21.44], [6.99, 1.77, 21.79], [7.01, 4.36, 22.34], [7.44, 8.4, 2.49], [5.4, 9.8, 3.01], [5.37, 7.3, 3.41], [3.33, 8.63, 3.95], [3.34, 6.18, 4.38], [7.46, 7.56, 4.87], [5.4, 8.93, 5.37], [5.41, 6.45, 5.81], [3.35, 7.81, 6.34], [7.47, 9.2, 6.77], [5.41, 10.57, 7.27], [5.42, 8.07, 7.78], [5.43, 5.61, 8.19], [3.37, 6.97, 8.76], [7.48, 8.36, 9.17], [5.44, 9.72, 9.65], [5.39, 7.22, 10.23], [3.38, 8.6, 10.59], [3.34, 6.18, 11.37], [7.39, 7.55, 11.66], [7.69, 10.13, 10.9], [2.79, 8.66, 12.85], [4.94, 7.4, 12.98], [4.68, 9.9, 13.77], [6.99, 8.39, 14.39], [2.85, 7.1, 14.65], [4.87, 5.75, 15.17], [4.86, 8.19, 15.63], [6.94, 6.79, 16.21], [6.95, 9.3, 16.66], [2.83, 7.9, 17.08], [4.88, 6.52, 17.57], [4.89, 9.01, 18.02], [6.97, 7.64, 18.54], [2.85, 6.24, 18.99], [4.92, 4.84, 19.46], [4.91, 7.35, 19.96], [4.93, 9.84, 20.38], [7.0, 8.47, 20.92], [2.9, 7.04, 21.44], [4.92, 5.63, 21.8], [4.95, 8.23, 22.33], [13.63, 8.4, 2.5], [11.59, 9.8, 3.01], [11.56, 7.3, 3.42], [9.52, 8.63, 3.94], [9.53, 6.18, 4.38], [13.64, 7.56, 4.89], [11.6, 8.93, 5.37], [11.6, 6.44, 5.83], [9.54, 7.81, 6.31], [13.67, 9.19, 6.81], [11.61, 10.59, 7.26], [11.61, 8.07, 7.75], [11.62, 5.58, 8.23], [9.56, 6.95, 8.7], [13.68, 8.35, 9.23], [11.67, 9.76, 9.59], [11.62, 7.18, 10.14], [9.59, 8.59, 10.53], [9.59, 6.17, 11.24], [13.62, 7.51, 11.63], [11.66, 8.95, 11.83], [9.1, 8.85, 12.88], [10.91, 7.22, 13.19], [11.0, 10.03, 13.8], [13.11, 8.57, 13.97], [9.01, 7.08, 14.71], [11.02, 5.69, 15.2], [11.1, 8.2, 15.55], [13.13, 6.84, 16.11], [13.14, 9.3, 16.54], [9.03, 7.9, 17.09], [11.09, 6.53, 17.55], [11.11, 9.01, 17.98], [13.17, 7.64, 18.49], [9.04, 6.24, 19.0], [11.1, 4.85, 19.45], [11.12, 7.36, 19.94], [11.13, 9.84, 20.37], [13.19, 8.46, 20.9], [9.09, 7.04, 21.43], [11.12, 5.64, 21.79], [11.15, 8.23, 22.32], [-1.69, 1.91, 12.65]]}, "notes_on_the_results": {"doubts": ["For S as an interstitial, or on a site beside an interstitial Cu atom, at the boundary: its highest hop along [-111] moves 4 atoms at once, by 7.4 Å in all, in a cell only 9.1 Å wide, so its barrier may depend on that width.", "For S as an interstitial, or on a site beside an interstitial Cu atom, at the boundary: its highest hop along [1-45] moves 4 atoms at once, by 7.4 Å in all, in a cell only 9.1 Å wide, so its barrier may depend on that width."]}, "run_times": ["search for forms and paths on the learned potential PET-MAD, 21 runs (107 to 201 atoms): 2 to 5,277 s each on 8 vCPUs (AMD EPYC, Intel Xeon).", "search for forms and paths on the learned potential PET-MAD, 2 runs (199 to 201 atoms): 3,633 to 10,534 s each on 16 vCPUs (AMD EPYC).", "force constants on the learned potential PET-MAD, from which DFT's optimiser starts, 18 runs (199 to 201 atoms): 59 to 285 s each on 8 vCPUs (AMD EPYC, Intel Xeon).", "r²SCAN relaxations of forms, paths and saddles in the DFT code, 24 runs (199 to 201 atoms): 10 to 92 s each on one H100.", "r²SCAN single point, with a search for lower electronic states, in the DFT code, 16 runs (107 to 201 atoms): 41 to 81 s each on one H100.", "PBEsol stresses of the perfect crystal, for its lattice, in the DFT code (1 atoms): 4 s on 16 vCPUs (AMD EPYC).", "PBEsol single point, with a search for lower electronic states, in the DFT code, 8 runs (199 to 201 atoms): 31 to 52 s each on one H100.", "RPBE stresses of the perfect crystal, for its lattice, in the DFT code (1 atoms): 5 s on 16 vCPUs (AMD EPYC).", "RPBE single point, with a search for lower electronic states, in the DFT code, 7 runs (199 to 201 atoms): 34 to 38 s each on one H100.", "RPBE single point, with a search for lower electronic states, in the DFT code (200 atoms): 35 s on one H200.", "r²SCAN relaxations of forms, paths and saddles in the DFT code, 4 runs (107 to 108 atoms): 102 to 197 s each on 8 vCPUs (AMD EPYC).", "r²SCAN single point, with a search for lower electronic states, in the DFT code, 3 runs (107 to 108 atoms): 30 to 33 s each on one H200.", "PBEsol single point, with a search for lower electronic states, in the DFT code, 4 runs (107 to 108 atoms): 311 to 346 s each on 8 vCPUs (AMD EPYC).", "RPBE single point, with a search for lower electronic states, in the DFT code, 4 runs (107 to 108 atoms): 335 to 354 s each on 8 vCPUs (AMD EPYC).", "r²SCAN single point, with a search for lower electronic states, in the DFT code (108 atoms): 371 s on 16 vCPUs (AMD EPYC)."]}